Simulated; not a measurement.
{"material": "Pnna SnWO₄(010) on R-3 MgTiO₃(01-12)", "family": "junctions of semiconductors and insulators", "design": {"substrate": "MgTiO3", "film": "SnWO4", "fit": 1}, "method": "One abrupt interface between two stoichiometric slabs in vacuum, at 0 K, with the film strained to the substrate. Indices are on the axes of each space group's standard setting. Each crystal was relaxed beforehand in r²SCAN+rVV10 in VASP. The learned potential PET-MAD ranked its faces and endings, and with D3 chose the arrangement, and but for magnetic metals and some other magnets set the film's thinning and inner displacements and each slab's far face, which DFT holds as they are. r²SCAN+rVV10 in our DFT code (PAW, 480 eV, dipole correction) relaxed up to 6 Å on each side of the interface, and the same atoms of each slab alone, for up to three pairs of endings. The values are those of the pair with the highest work of separation less the cost of its two cuts, which is the potential's less what the bare slabs gain in DFT. Band edges are those of the unstrained bulk crystals in HSE06, plus any spin–orbit shift from r²SCAN in VASP, lined up by the atoms' potentials in each slab's middle, and followed to the interface along any field there.", "check_against_measurements": {"summary": "The valence offsets were compared with published measurements on 103 pairs, whatever face was measured, and the conduction offsets on 40, many of them derived from measured gaps. They were 0.91 and 0.93 eV off (root mean square). Half of the valence offsets were within 0.38 eV, but 19 missed by over 1 eV, and the worst by 3.9 eV. Sorted afterwards, those with a face that is said to be made neutral by a partly filled plane, or with a warning of a field, did no better than predicting no change, and those with a gap of over 6 eV were about 1.2 eV off. The work and the dipole are unchecked. About a fifth of the library was added after this comparison: most of its magnets, ordered alloys and semimetals, every crystal of over 24 atoms, and those with Pr, Nd or a noble gas.", "properties": {"valence offset": {"bar": "missed, with a mean error in a change of 0.92 eV, against a bar of 0.35 and 1.76 for predicting no change", "least_change_taken_as_resolved": "0.95 eV"}, "conduction offset": {"bar": "missed, with a mean error in a change of 0.70 eV, against a bar of 0.35 and 1.42 for predicting no change", "least_change_taken_as_resolved": "0.95 eV"}}}, "known_limit": "Our DFT code often warns that a k-mesh, which is shifted off Γ, lacks the crystal's symmetry. For 107 bulk crystals with that warning, the HSE06 gaps were within 0.1 eV of VASP's. Its effect on the slabs is untested.", "warnings": ["Nothing tests how far the two crystals would react in time, or whether this interface could be grown. Other faces, endings or oxygen contents can give very different values."], "caution": "Some of these results are doubtful; see the notes after them.", "substrate": {"formula": "MgTiO3", "space_group": "R-3", "lattice_lengths_A": [5.045, 5.045, 13.805], "face": "(01-12)", "cells_in_the_ending": 1, "outer_planes_before_relaxing": "O₂, MgTi at 0.4 Å, O₂ at 1.2 Å, MgTiO at 2.1 Å", "on_the_relaxed_bare_face": "each element's outermost atom lies at a depth of 0.0 Å for O, 0.4 Å for Mg and 0.5 Å for Ti", "hse06_gap_eV": 5.27, "r2scan_rvv10_gap_without_spin_orbit_coupling_eV": 4.02, "spin_orbit_coupling_included": false, "bare_ionisation_energy_eV": 7.64, "bare_electron_affinity_eV": 2.37}, "film": {"formula": "SnWO4", "space_group": "Pnna", "lattice_lengths_A": [5.564, 11.667, 4.98], "face": "(010)", "cells_in_the_ending": 1, "outer_planes_before_relaxing": "Sn, O₂ at 1.2 Å, O₂ at 2.4 Å, W₂ at 2.9 Å (the cut goes through a plane of Sn₂, and leaves it partly filled, with Sn)", "on_the_relaxed_bare_face": "each element's outermost atom lies at a depth of 0.0 Å for Sn, 0.8 Å for O and 2.5 Å for W", "note": "The lattice lengths are the unstrained crystal's, and the bare levels the strained film's.", "hse06_gap_eV": 1.78, "r2scan_rvv10_gap_without_spin_orbit_coupling_eV": 1.25, "spin_orbit_coupling_included": true, "bare_ionisation_energy_eV": 5.57, "bare_electron_affinity_eV": 3.79}, "fit": "1 cell of SnWO₄(010) on 1 of MgTiO₃(01-12), with [001] along [2-1-10], in 27.5 Å² and 98 atoms; the film is strained by +1.3% and −2.1% in the plane and +0.1% along its normal", "values": {"valence_offset_eV": 2.59, "conduction_offset_eV": -0.9, "work_of_separation_J_per_m2": 0.7, "shortest_distance_across_A": 2.2, "interface_dipole_eV": 0.52, "alignment": "straddling (type I), with the lower conduction edge in SnWO₄ and the higher valence edge in SnWO₄"}, "standard_errors": {}, "definitions": {"valence_offset_eV": "The film's valence edge less the substrate's.", "conduction_offset_eV": "The film's conduction edge less the substrate's.", "work_of_separation_J_per_m2": "The energy to part the interface into two relaxed slabs, with the film still strained.", "shortest_distance_across_A": "The shortest distance between an atom of the substrate and one of the film.", "interface_dipole_eV": "How far joining raises the film's levels against the substrate's, from where a common vacuum level puts them."}, "search": ["the learned potential PET-MAD, with D3's dispersion, relaxed 32 placings, and has a work of separation of 0.70 J/m² for this one", "MgTiO₃ ends, before relaxing and in one cell of its face, in O₂, MgTi at 0.4 Å, O₂ at 1.2 Å, MgTiO at 2.1 Å", "SnWO₄ ends, before relaxing and in one cell of its face, in Sn, O₂ at 1.2 Å, O₂ at 2.4 Å, W₂ at 2.9 Å (the cut goes through a plane of Sn₂, and leaves it partly filled, with Sn)"], "other_endings": [], "bonding": "shortest distance across 2.20 Å (Sn–O, the film's atom first); contacts within 1.17 times their covalent radii and 0.7 Å of both atoms' shortest: Sn–O 3.6 per nm² at 2.20 Å, Sn–Mg 3.6 per nm² at 2.89 Å", "structure": {"cell_A": [[5.045, 0.0, 0.0], [0.0, 5.446, 0.0], [0.0, 0.0, 56.0]], "symbols": "O O Ti Mg O O Mg Ti O O O O Ti Mg O O Mg Ti O O O O Ti Mg O O Mg Ti O O O O Ti Mg O O Mg Ti O O O O Ti Mg O O Mg Ti O O Sn O O O O W W O O O O Sn Sn O O O O W W O O O O Sn Sn O O O O W W O O O O Sn Sn O O O O W W O O O O Sn", "substrate_atoms": 50, "positions_from_the_learned_potential_A": [[4.34, 3.89, 7.38], [3.44, 1.09, 7.5], [4.86, 0.08, 7.9], [2.65, 2.95, 7.81], [1.06, 1.64, 8.37], [1.58, 4.52, 8.52], [0.07, 3.15, 9.27], [2.42, 0.56, 9.25], [4.2, 5.25, 9.62], [3.24, 2.48, 9.75], [1.81, 0.66, 11.01], [0.85, 3.35, 11.15], [2.54, 2.6, 11.44], [5.04, 5.29, 11.46], [3.51, 4.0, 12.18], [4.06, 1.43, 12.27], [2.52, 0.13, 12.99], [5.04, 2.84, 13.0], [1.68, 2.08, 13.29], [0.7, 4.78, 13.4], [4.35, 2.99, 14.73], [3.36, 0.24, 14.84], [0.0, 4.92, 15.13], [2.52, 2.19, 15.14], [0.98, 0.89, 15.86], [1.54, 3.77, 15.96], [0.0, 2.47, 16.68], [2.52, 5.18, 16.69], [4.2, 4.41, 16.98], [3.22, 1.67, 17.09], [1.83, 5.33, 18.42], [0.84, 2.58, 18.53], [2.52, 1.81, 18.82], [5.04, 4.52, 18.83], [3.51, 3.21, 19.56], [4.06, 0.65, 19.66], [2.53, 4.81, 20.35], [5.03, 2.06, 20.38], [1.68, 1.3, 20.67], [0.71, 4.0, 20.8], [4.35, 2.18, 22.09], [3.36, 4.86, 22.22], [0.1, 4.11, 22.54], [2.48, 1.46, 22.52], [0.95, 0.12, 23.29], [1.51, 3.02, 23.38], [4.95, 1.72, 24.08], [2.7, 4.49, 23.94], [4.15, 3.56, 24.3], [3.23, 0.79, 24.43], [4.29, 4.56, 48.62], [2.57, 3.81, 47.74], [3.73, 0.95, 47.78], [0.77, 2.19, 46.62], [0.27, 4.8, 46.67], [4.39, 1.27, 46.1], [1.82, 3.95, 46.07], [3.29, 2.6, 45.54], [2.79, 5.34, 45.52], [1.09, 3.49, 44.37], [0.04, 0.74, 44.42], [4.49, 4.28, 43.21], [1.68, 1.55, 43.21], [0.06, 2.36, 41.99], [1.06, 5.08, 41.99], [3.12, 3.64, 40.86], [3.05, 0.92, 40.86], [1.82, 4.74, 40.29], [4.34, 2.01, 40.29], [0.54, 3.63, 39.71], [0.59, 0.91, 39.72], [3.58, 2.36, 38.59], [2.58, 5.09, 38.59], [4.2, 4.3, 37.37], [1.97, 1.58, 37.36], [2.58, 3.49, 36.15], [3.59, 0.78, 36.15], [0.6, 2.21, 35.01], [0.52, 4.93, 35.02], [4.35, 1.11, 34.45], [1.82, 3.84, 34.45], [3.06, 2.22, 33.88], [3.11, 4.95, 33.88], [1.07, 3.49, 32.75], [0.06, 0.76, 32.75], [4.49, 4.28, 31.52], [1.68, 1.55, 31.52], [5.04, 2.35, 30.41], [1.1, 5.06, 30.33], [2.88, 3.28, 29.13], [3.36, 0.51, 29.18], [1.77, 4.6, 28.6], [4.38, 1.89, 28.68], [0.34, 3.66, 28.15], [0.88, 1.05, 28.19], [3.7, 2.04, 26.97], [2.32, 4.93, 26.84], [1.97, 1.44, 26.11]], "relaxed_positions_A": [[4.34, 3.89, 7.38], [3.44, 1.09, 7.5], [4.86, 0.08, 7.9], [2.65, 2.95, 7.81], [1.06, 1.64, 8.37], [1.58, 4.52, 8.52], [0.07, 3.15, 9.27], [2.42, 0.56, 9.25], [4.2, 5.25, 9.62], [3.24, 2.48, 9.75], [1.81, 0.66, 11.01], [0.85, 3.35, 11.15], [2.54, 2.6, 11.44], [5.04, 5.29, 11.46], [3.51, 4.0, 12.18], [4.06, 1.43, 12.27], [2.52, 0.13, 12.99], [5.04, 2.84, 13.0], [1.68, 2.08, 13.29], [0.7, 4.78, 13.4], [4.35, 2.99, 14.73], [3.36, 0.24, 14.84], [0.0, 4.92, 15.13], [2.52, 2.19, 15.14], [0.98, 0.89, 15.86], [1.54, 3.77, 15.96], [0.0, 2.47, 16.68], [2.52, 5.18, 16.69], [4.2, 4.41, 16.98], [3.22, 1.67, 17.09], [1.83, 5.33, 18.42], [0.84, 2.58, 18.53], [2.52, 1.81, 18.82], [5.04, 4.52, 18.83], [3.51, 3.21, 19.55], [4.06, 0.65, 19.65], [2.53, 4.81, 20.36], [5.03, 2.06, 20.39], [1.68, 1.31, 20.68], [0.71, 4.0, 20.81], [4.35, 2.19, 22.1], [3.35, 4.86, 22.23], [0.11, 4.12, 22.56], [2.48, 1.47, 22.53], [0.94, 0.14, 23.3], [1.52, 3.04, 23.39], [4.95, 1.73, 24.13], [2.7, 4.51, 23.96], [4.16, 3.59, 24.31], [3.21, 0.81, 24.42], [4.29, 4.54, 48.61], [2.57, 3.79, 47.73], [3.72, 0.93, 47.77], [0.77, 2.17, 46.6], [0.27, 4.77, 46.66], [4.39, 1.25, 46.09], [1.82, 3.93, 46.06], [3.29, 2.57, 45.53], [2.79, 5.32, 45.5], [1.09, 3.47, 44.36], [0.04, 0.72, 44.41], [4.49, 4.25, 43.19], [1.67, 1.53, 43.19], [0.06, 2.34, 41.98], [1.06, 5.06, 41.97], [3.12, 3.62, 40.85], [3.05, 0.89, 40.85], [1.82, 4.71, 40.27], [4.34, 1.99, 40.28], [0.54, 3.61, 39.7], [0.59, 0.88, 39.71], [3.58, 2.34, 38.58], [2.58, 5.07, 38.58], [4.19, 4.27, 37.35], [1.96, 1.55, 37.35], [2.58, 3.47, 36.13], [3.59, 0.75, 36.14], [0.6, 2.18, 35.0], [0.52, 4.91, 35.01], [4.35, 1.09, 34.43], [1.82, 3.81, 34.43], [3.06, 2.2, 33.87], [3.11, 4.92, 33.87], [1.06, 3.47, 32.74], [0.06, 0.74, 32.74], [4.49, 4.25, 31.51], [1.67, 1.53, 31.51], [5.04, 2.33, 30.38], [1.1, 5.03, 30.29], [2.89, 3.26, 29.07], [3.37, 0.48, 29.13], [1.77, 4.6, 28.58], [4.37, 1.88, 28.66], [0.37, 3.62, 28.1], [0.89, 1.03, 28.19], [3.75, 2.01, 26.92], [2.31, 4.92, 26.8], [1.97, 1.44, 26.14]], "largest_force_eV_per_A": 0.042}, "notes_on_the_results": {"warnings": ["The slab of SnWO₄ carries a field, by which its levels are put 0.18 eV lower at the interface than in its middle. The values are less sure for that.", "SnWO₄'s bare levels, and so the dipole, are those of its partly filled plane, and may be far from a real surface's. So may the line-up, where the crystals hardly bond."]}, "run_times": ["structure search with the learned potential PET-MAD and D3 (98 atoms): 300 s on 16 vCPUs (Intel Xeon).", "r²SCAN+rVV10 potentials and edges of a bulk crystal in our DFT code, 2 runs (10 to 24 atoms): 5 to 9 s each on 16 vCPUs (AMD EPYC).", "HSE06 band edges of a bulk crystal in our DFT code (10 atoms): 7 s on 16 vCPUs (AMD EPYC).", "HSE06 band edges of a bulk crystal in our DFT code (24 atoms): 11 s on 60 vCPUs (AMD EPYC).", "r²SCAN+rVV10 relaxation of a slab in our DFT code, 3 runs (48 to 98 atoms): 35 to 380 s each on 16 vCPUs (AMD EPYC).", "r²SCAN+rVV10 single point of a slab in our DFT code, 3 runs (48 to 98 atoms): 18 to 63 s each on 16 vCPUs (AMD EPYC, Intel Xeon)."]}